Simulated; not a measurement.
{"material": "R-3m GeSb₂Te₄(0001) on R-3m B(10-11)", "family": "junctions of semiconductors and insulators", "design": {"substrate": "B", "film": "GeSb2Te4", "fit": 1}, "method": "One abrupt interface between two stoichiometric slabs in vacuum, at 0 K, with the film strained to the substrate. Indices are on the axes of each space group's standard setting. Each crystal was relaxed beforehand in r²SCAN+rVV10 in VASP. The learned potential PET-MAD ranked its faces and endings, and with D3 chose the arrangement, and but for magnetic metals and some other magnets set the film's thinning and inner displacements and each slab's far face, which DFT holds as they are. r²SCAN+rVV10 in our DFT code (PAW, 480 eV, dipole correction) relaxed up to 6 Å on each side of the interface, and the same atoms of each slab alone, for up to three pairs of endings. The values are those of the pair with the highest work of separation less the cost of its two cuts, which is the potential's less what the bare slabs gain in DFT. Band edges are those of the unstrained bulk crystals in HSE06, plus any spin–orbit shift, lined up by the atoms' potentials in each slab's middle, and followed to the interface along any field there. The spin–orbit shifts of GeSb₂Te₄ are HSE06's own, on that build. They're how far the whole zone's edges move, against the mean potential, when the coupling is turned on.", "check_against_measurements": {"summary": "The valence offsets were compared with published measurements on 103 pairs, whatever face was measured, and the conduction offsets on 40, many of them derived from measured gaps. They were 0.91 and 0.93 eV off (root mean square). Half of the valence offsets were within 0.38 eV, but 19 missed by over 1 eV, and the worst by 3.9 eV. Sorted afterwards, those with a face that is said to be made neutral by a partly filled plane, or with a warning of a field, did no better than predicting no change, and those with a gap of over 6 eV were about 1.2 eV off. The work and the dipole are unchecked. About a fifth of the library was added after this comparison: most of its magnets, ordered alloys and semimetals, every crystal of over 24 atoms, and those with Pr, Nd or a noble gas.", "properties": {"valence offset": {"bar": "missed, with a mean error in a change of 0.92 eV, against a bar of 0.35 and 1.76 for predicting no change", "least_change_taken_as_resolved": "0.95 eV"}, "conduction offset": {"bar": "missed, with a mean error in a change of 0.70 eV, against a bar of 0.35 and 1.42 for predicting no change", "least_change_taken_as_resolved": "0.95 eV"}}}, "known_limit": "Our DFT code often warns that a k-mesh, which is shifted off Γ, lacks the crystal's symmetry. For 107 bulk crystals with that warning, the HSE06 gaps were within 0.1 eV of VASP's. Its effect on the slabs is untested.", "warnings": ["GeSb₂Te₄ is a small ordered cell, which stands for a crystal whose mixed atoms are usually disordered. Its gap and band edges may differ from a random one's by a few tenths of an eV.", "Nothing tests how far the two crystals would react in time, or whether this interface could be grown. Other faces, endings or oxygen contents can give very different values."], "caution": "Some of these results are doubtful; see the notes after them.", "substrate": {"formula": "B", "space_group": "R-3m", "lattice_lengths_A": [4.896, 4.896, 12.508], "face": "(10-11)", "cells_in_the_ending": 1, "outer_planes_before_relaxing": "B₂, B₂ at 0.6 Å, B₄ at 1.5 Å, B₂ at 2.4 Å", "hse06_gap_eV": 2.05, "r2scan_rvv10_gap_without_spin_orbit_coupling_eV": 1.59, "spin_orbit_coupling_included": false, "bare_ionisation_energy_eV": null, "bare_electron_affinity_eV": null}, "film": {"formula": "GeSb2Te4", "space_group": "R-3m", "lattice_lengths_A": [4.26, 4.26, 41.25], "face": "(0001)", "cells_in_the_ending": 1, "outer_planes_before_relaxing": "Te, Sb at 1.7 Å", "on_the_relaxed_bare_face": "each element's outermost atom lies at a depth of 0.0 Å for Te, 1.7 Å for Sb and 5.3 Å for Ge", "note": "The lattice lengths are the unstrained crystal's, and the bare levels the strained film's.", "hse06_gap_eV": 0.12, "r2scan_rvv10_gap_without_spin_orbit_coupling_eV": 0.31, "spin_orbit_coupling_included": true, "bare_ionisation_energy_eV": 4.67, "bare_electron_affinity_eV": 4.55}, "fit": "4 cells of GeSb₂Te₄(0001) on 3 of B(10-11), with [11-20] along [2-31-1], in 64.7 Å² and 200 atoms; the film is strained by +3.4% and −0.5% in the plane and −1.5% along its normal", "values": {"valence_offset_eV": -0.09, "conduction_offset_eV": -2.02, "work_of_separation_J_per_m2": null, "shortest_distance_across_A": 2.29, "interface_dipole_eV": null, "alignment": "between types I and II, as the two valence edges are nearly level"}, "standard_errors": {}, "definitions": {"valence_offset_eV": "The film's valence edge less the substrate's.", "conduction_offset_eV": "The film's conduction edge less the substrate's.", "work_of_separation_J_per_m2": "The energy to part the interface into two relaxed slabs, with the film still strained.", "shortest_distance_across_A": "The shortest distance between an atom of the substrate and one of the film.", "interface_dipole_eV": "How far joining raises the film's levels against the substrate's, from where a common vacuum level puts them."}, "search": ["B ends, before relaxing and in one cell of its face, in B₂, B₂ at 0.6 Å, B₄ at 1.5 Å, B₂ at 2.4 Å", "GeSb₂Te₄ ends, before relaxing and in one cell of its face, in Te, Sb at 1.7 Å"], "other_endings": [], "bonding": "shortest distance across 2.29 Å (Te–B, the film's atom first); contacts within 1.17 times their covalent radii and 0.7 Å of both atoms' shortest: Te–B 9.3 per nm² at 2.29–2.34 Å", "structure": {"cell_A": [[-7.344, -4.403, 0.0], [7.344, -4.403, 0.0], [0.0, 0.0, 56.0]], "symbols": "B B B B B B B B B B B B B B B B B B B B B B B B B B B B B B B B B B B B B B B B B B B B B B B B B B B B B B B B B B B B B B B B B B B B B B B B B B B B B B B B B B B B B B B B B B B B B B B B B B B B B B B B B B B B B B B B B B B B B B B B B B B B B B B B B B B B B B B B B B B B B B B B Te Sb Te Ge Te Sb Te Te Sb Te Ge Te Sb Te Te Sb Te Ge Te Sb Te Te Sb Te Ge Te Sb Te Te Sb Te Ge Te Sb Te Te Sb Te Ge Te Sb Te Te Sb Te Ge Te Sb Te Te Sb Te Ge Te Sb Te", "substrate_atoms": 144, "positions_from_the_learned_potential_A": [[0.0, -3.33, 7.43], [0.0, -1.73, 7.48], [-1.55, -2.52, 7.87], [-3.35, -2.52, 7.87], [-0.89, -4.0, 8.73], [0.89, -4.0, 8.73], [3.32, -5.49, 8.8], [-0.87, -1.09, 8.8], [-3.45, -2.56, 9.66], [-1.44, -2.56, 9.66], [-0.0, -3.49, 10.15], [-0.0, -1.71, 10.23], [-2.45, -2.04, 11.27], [4.9, -4.64, 11.36], [3.45, -5.58, 11.84], [-1.0, -1.18, 11.84], [-3.32, -2.65, 12.69], [-1.58, -2.65, 12.69], [0.87, -4.16, 12.77], [-0.87, -4.16, 12.77], [-1.0, -1.22, 13.62], [3.45, -5.63, 13.62], [-2.45, -2.17, 14.12], [4.9, -4.78, 14.21], [-0.0, -0.66, 15.27], [-2.45, -3.28, 15.36], [1.0, -4.22, 15.86], [-1.0, -4.22, 15.86], [-0.87, -1.29, 16.71], [3.32, -5.69, 16.71], [-1.58, -2.79, 16.79], [-3.32, -2.79, 16.79], [-1.0, -4.26, 17.63], [1.0, -4.26, 17.63], [-0.01, -0.8, 18.11], [-2.45, -3.41, 18.22], [-0.02, -3.73, 19.25], [-0.03, -1.94, 19.33], [-1.44, -2.88, 19.89], [1.44, -2.87, 19.76], [-0.85, -4.35, 20.77], [0.88, -4.33, 20.63], [3.3, -5.86, 20.79], [-0.85, -1.45, 20.81], [1.59, -2.92, 21.51], [-1.53, -2.92, 21.68], [0.14, -3.78, 22.13], [0.16, -2.02, 22.15], [4.9, -3.33, 7.43], [-2.45, -6.13, 7.48], [3.34, -2.52, 7.87], [1.55, -2.52, 7.87], [4.01, -4.0, 8.73], [5.78, -4.0, 8.73], [0.88, -1.09, 8.8], [-3.32, -5.49, 8.8], [1.44, -2.56, 9.66], [3.46, -2.56, 9.66], [4.9, -3.49, 10.15], [-2.45, -6.11, 10.23], [2.45, -2.04, 11.27], [-4.9, -4.64, 11.36], [1.0, -1.18, 11.84], [-3.45, -5.58, 11.84], [1.58, -2.65, 12.69], [3.32, -2.65, 12.69], [5.77, -4.16, 12.77], [4.03, -4.16, 12.77], [-3.45, -5.63, 13.62], [1.0, -1.22, 13.62], [2.45, -2.17, 14.12], [-4.9, -4.78, 14.21], [-2.45, -5.07, 15.27], [2.45, -3.28, 15.36], [5.9, -4.22, 15.86], [3.89, -4.22, 15.86], [-3.32, -5.69, 16.71], [0.87, -1.29, 16.71], [3.32, -2.79, 16.79], [1.58, -2.79, 16.79], [3.89, -4.26, 17.63], [5.9, -4.26, 17.63], [-2.45, -5.21, 18.12], [2.44, -3.4, 18.21], [4.89, -3.74, 19.26], [-2.45, -6.32, 19.36], [3.49, -2.87, 19.84], [-1.04, -7.27, 19.84], [4.03, -4.35, 20.72], [5.76, -4.35, 20.72], [0.9, -1.46, 20.67], [-3.33, -5.85, 20.79], [-0.92, -7.33, 21.6], [3.37, -2.92, 21.6], [4.9, -3.78, 22.15], [-2.46, -6.46, 22.22], [-4.89, -3.33, 7.43], [2.45, -6.13, 7.48], [0.9, -6.93, 7.87], [-0.9, -6.92, 7.87], [-5.79, -4.0, 8.73], [-4.01, -4.0, 8.73], [-1.57, -5.49, 8.8], [1.57, -5.49, 8.8], [-1.0, -6.97, 9.66], [1.01, -6.97, 9.66], [-4.9, -3.49, 10.15], [2.45, -6.11, 10.23], [0.0, -6.44, 11.27], [0.0, -4.64, 11.36], [-1.44, -5.58, 11.84], [1.44, -5.58, 11.84], [-0.87, -7.05, 12.69], [0.87, -7.05, 12.69], [-4.03, -4.16, 12.77], [-5.77, -4.16, 12.77], [1.44, -5.63, 13.62], [-1.44, -5.63, 13.62], [0.0, -6.57, 14.12], [-0.0, -4.78, 14.21], [2.45, -5.07, 15.27], [-0.0, -7.68, 15.36], [-3.89, -4.22, 15.86], [-5.9, -4.22, 15.86], [1.58, -5.69, 16.71], [-1.58, -5.69, 16.71], [0.87, -7.2, 16.79], [-0.87, -7.2, 16.79], [-5.9, -4.26, 17.63], [-3.89, -4.26, 17.63], [2.46, -5.2, 18.11], [0.0, -7.81, 18.21], [-4.87, -3.73, 19.23], [2.48, -6.34, 19.31], [1.01, -7.27, 19.74], [-3.46, -2.87, 19.88], [-5.78, -4.33, 20.62], [-4.05, -4.34, 20.75], [-1.57, -5.86, 20.8], [1.54, -5.86, 20.65], [-3.39, -2.91, 21.66], [0.85, -7.31, 21.49], [-5.04, -3.77, 22.1], [2.28, -6.43, 22.12], [-4.0, -3.2, 48.57], [4.54, -5.4, 46.9], [-1.62, -3.19, 44.91], [-4.12, -3.19, 43.28], [4.44, -5.4, 41.61], [1.98, -5.39, 39.62], [-4.15, -3.2, 37.95], [4.49, -5.4, 35.06], [-1.65, -3.2, 33.39], [-4.11, -3.19, 31.4], [4.45, -5.4, 29.74], [2.01, -5.46, 28.1], [-4.49, -3.07, 26.29], [4.83, -5.06, 24.05], [-0.32, -0.99, 48.57], [0.87, -7.6, 46.9], [-5.29, -5.39, 44.91], [-0.44, -0.99, 43.28], [0.77, -7.6, 41.61], [-1.69, -7.59, 39.62], [-0.48, -0.99, 37.95], [0.82, -7.6, 35.06], [-5.32, -5.4, 33.39], [-0.44, -0.99, 31.4], [0.78, -7.6, 29.74], [-1.81, -7.69, 27.92], [-0.58, -1.09, 26.49], [-5.9, -5.19, 23.64], [-0.32, -5.4, 48.57], [0.87, -3.19, 46.9], [2.06, -5.39, 44.91], [-0.44, -5.4, 43.28], [0.77, -3.2, 41.61], [-1.69, -3.19, 39.62], [-0.48, -5.4, 37.95], [0.82, -3.19, 35.06], [2.02, -5.4, 33.39], [-0.44, -5.4, 31.4], [0.78, -3.19, 29.74], [-1.64, -3.24, 28.13], [0.22, -7.34, 24.92], [1.36, -5.0, 23.65], [3.35, -3.2, 48.57], [-2.8, -5.4, 46.9], [-1.62, -7.6, 44.91], [3.23, -3.19, 43.28], [-2.9, -5.4, 41.61], [-5.36, -5.39, 39.62], [3.19, -3.2, 37.95], [-2.86, -5.4, 35.06], [-1.65, -7.6, 33.39], [3.23, -3.19, 31.4], [-2.89, -5.4, 29.74], [-5.34, -5.3, 28.01], [3.57, -3.05, 25.64], [-2.37, -5.42, 24.23]], "relaxed_positions_A": [[0.0, -3.33, 7.43], [0.0, -1.73, 7.48], [-1.55, -2.52, 7.87], [-3.35, -2.52, 7.87], [-0.89, -4.0, 8.73], [0.89, -4.0, 8.73], [3.32, -5.49, 8.8], [-0.87, -1.09, 8.8], [-3.45, -2.56, 9.66], [-1.44, -2.56, 9.66], [-0.0, -3.49, 10.15], [-0.0, -1.71, 10.23], [-2.45, -2.04, 11.27], [4.9, -4.64, 11.36], [3.45, -5.58, 11.84], [-1.0, -1.18, 11.84], [-3.32, -2.65, 12.69], [-1.58, -2.65, 12.69], [0.87, -4.16, 12.77], [-0.87, -4.16, 12.77], [-1.0, -1.22, 13.62], [3.45, -5.63, 13.62], [-2.45, -2.17, 14.12], [4.9, -4.78, 14.21], [0.0, -0.66, 15.27], [-2.45, -3.28, 15.36], [1.0, -4.22, 15.86], [-1.0, -4.22, 15.86], [-0.87, -1.29, 16.71], [3.32, -5.69, 16.71], [-1.58, -2.79, 16.79], [-3.32, -2.79, 16.79], [-1.0, -4.26, 17.63], [1.0, -4.26, 17.63], [-0.01, -0.8, 18.13], [-2.45, -3.42, 18.23], [-0.03, -3.7, 19.28], [-0.03, -1.92, 19.35], [-1.45, -2.86, 19.93], [1.43, -2.87, 19.78], [-0.85, -4.31, 20.8], [0.88, -4.31, 20.66], [3.3, -5.83, 20.83], [-0.85, -1.43, 20.83], [1.59, -2.89, 21.54], [-1.51, -2.88, 21.73], [0.14, -3.75, 22.16], [0.15, -2.01, 22.18], [4.9, -3.33, 7.43], [-2.45, -6.13, 7.48], [3.34, -2.52, 7.87], [1.55, -2.52, 7.87], [4.01, -4.0, 8.73], [5.78, -4.0, 8.73], [0.88, -1.09, 8.8], [-3.32, -5.49, 8.8], [1.44, -2.56, 9.66], [3.46, -2.56, 9.66], [4.9, -3.49, 10.15], [-2.45, -6.11, 10.23], [2.45, -2.04, 11.27], [-4.9, -4.64, 11.36], [1.0, -1.18, 11.84], [-3.45, -5.58, 11.84], [1.58, -2.65, 12.69], [3.32, -2.65, 12.69], [5.77, -4.16, 12.77], [4.03, -4.16, 12.77], [-3.45, -5.63, 13.62], [1.0, -1.22, 13.62], [2.45, -2.17, 14.12], [-4.9, -4.78, 14.21], [-2.45, -5.07, 15.27], [2.45, -3.28, 15.36], [5.9, -4.22, 15.86], [3.89, -4.22, 15.86], [-3.32, -5.69, 16.71], [0.87, -1.29, 16.71], [3.32, -2.79, 16.79], [1.58, -2.79, 16.79], [3.89, -4.26, 17.63], [5.9, -4.26, 17.63], [-2.45, -5.21, 18.14], [2.45, -3.41, 18.23], [4.9, -3.71, 19.3], [-2.44, -6.31, 19.39], [3.48, -2.86, 19.88], [-1.03, -7.26, 19.88], [4.03, -4.32, 20.77], [5.77, -4.32, 20.77], [0.9, -1.43, 20.7], [-3.32, -5.83, 20.83], [-0.92, -7.3, 21.65], [3.37, -2.89, 21.64], [4.9, -3.75, 22.18], [-2.45, -6.43, 22.26], [-4.89, -3.33, 7.43], [2.45, -6.13, 7.48], [0.9, -6.93, 7.87], [-0.9, -6.92, 7.87], [-5.79, -4.0, 8.73], [-4.01, -4.0, 8.73], [-1.57, -5.49, 8.8], [1.57, -5.49, 8.8], [-1.0, -6.97, 9.66], [1.01, -6.97, 9.66], [-4.9, -3.49, 10.15], [2.45, -6.11, 10.23], [0.0, -6.44, 11.27], [0.0, -4.64, 11.36], [-1.44, -5.58, 11.84], [1.44, -5.58, 11.84], [-0.87, -7.05, 12.69], [0.87, -7.05, 12.69], [-4.03, -4.16, 12.77], [-5.77, -4.16, 12.77], [1.44, -5.63, 13.62], [-1.44, -5.63, 13.62], [0.0, -6.57, 14.12], [0.0, -4.78, 14.21], [2.45, -5.07, 15.27], [0.0, -7.68, 15.36], [-3.89, -4.22, 15.86], [-5.9, -4.22, 15.86], [1.58, -5.69, 16.71], [-1.58, -5.69, 16.71], [0.87, -7.2, 16.79], [-0.87, -7.2, 16.79], [-5.9, -4.26, 17.63], [-3.89, -4.26, 17.63], [2.46, -5.2, 18.13], [0.0, -7.82, 18.23], [-4.86, -3.7, 19.27], [2.48, -6.32, 19.35], [1.02, -7.27, 19.78], [-3.45, -2.86, 19.92], [-5.77, -4.31, 20.67], [-4.04, -4.31, 20.79], [-1.57, -5.83, 20.84], [1.54, -5.84, 20.71], [-3.39, -2.88, 21.72], [0.85, -7.29, 21.54], [-5.02, -3.74, 22.14], [2.29, -6.4, 22.18], [-4.02, -3.22, 48.67], [4.52, -5.42, 47.0], [-1.64, -3.22, 45.02], [-4.14, -3.22, 43.38], [4.42, -5.42, 41.71], [1.96, -5.42, 39.73], [-4.17, -3.22, 38.06], [4.46, -5.42, 35.17], [-1.67, -3.22, 33.5], [-4.13, -3.22, 31.51], [4.43, -5.42, 29.84], [1.94, -5.48, 28.21], [-4.52, -3.04, 26.36], [4.8, -5.05, 24.13], [-0.35, -1.02, 48.67], [0.84, -7.62, 47.0], [-5.31, -5.42, 45.02], [-0.47, -1.02, 43.38], [0.75, -7.62, 41.71], [-1.71, -7.62, 39.73], [-0.5, -1.02, 38.06], [0.79, -7.62, 35.17], [-5.34, -5.42, 33.5], [-0.46, -1.02, 31.51], [0.76, -7.62, 29.84], [-1.87, -7.69, 28.09], [-0.62, -0.99, 26.58], [-5.92, -5.23, 23.7], [-0.35, -5.42, 48.67], [0.84, -3.22, 47.0], [2.03, -5.42, 45.02], [-0.47, -5.42, 43.38], [0.75, -3.22, 41.71], [-1.71, -3.22, 39.73], [-0.5, -5.42, 38.06], [0.79, -3.22, 35.17], [2.0, -5.42, 33.5], [-0.46, -5.42, 31.51], [0.76, -3.22, 29.84], [-1.68, -3.28, 28.3], [0.21, -7.42, 24.99], [1.33, -4.96, 23.74], [3.32, -3.22, 48.67], [-2.83, -5.42, 47.0], [-1.64, -7.62, 45.02], [3.2, -3.22, 43.38], [-2.92, -5.42, 41.71], [-5.38, -5.42, 39.73], [3.17, -3.22, 38.06], [-2.88, -5.42, 35.17], [-1.67, -7.62, 33.5], [3.21, -3.22, 31.51], [-2.92, -5.42, 29.84], [-5.32, -5.27, 28.05], [3.51, -3.01, 25.61], [-2.38, -5.38, 24.3]], "largest_force_eV_per_A": 0.057}, "notes_on_the_results": {"warnings": ["The slab of B carries a field, by which its levels are put 0.25 eV higher at the interface than in its middle. The values are less sure for that.", "Alone, the slab of B has states deep in its gap, as a face that isn't fully reconstructed does. Its bare levels, the dipole and the work may therefore be far from a real surface's, and so may the line-up where the crystals hardly bond.", "Spin–orbit coupling may close or invert GeSb₂Te₄'s gap, so its edges may be out by a few tenths of an eV.", "The joined cell has rearranged, moving an atom of Sb in GeSb₂Te₄ by 2.4 Å, and another search could end elsewhere.", "The comparison with measurements had no search of the whole zone, and took every spin–orbit shift from r²SCAN, so it doesn't test how the edges of GeSb₂Te₄ are found here."], "why_null": "Values of bare_ionisation_energy_eV, bare_electron_affinity_eV, work_of_separation_J_per_m2 and interface_dipole_eV that aren't known to be sound are left out."}, "run_times": ["structure search with the learned potential PET-MAD and D3 (200 atoms): 558 s on 16 vCPUs (AMD EPYC).", "r²SCAN+rVV10 potentials and edges of a bulk crystal in our DFT code, 2 runs (7 to 12 atoms): 4 to 18 s each on 16 vCPUs (AMD EPYC, Intel Xeon).", "HSE06 band edges of a bulk crystal in our DFT code, 2 runs (7 to 12 atoms): 7 to 31 s each on 16 vCPUs (AMD EPYC, Intel Xeon).", "r²SCAN+rVV10 relaxation of a slab in our DFT code, 3 runs (56 to 200 atoms): 56 to 450 s each on 16 vCPUs (AMD EPYC).", "r²SCAN+rVV10 single point of a slab in our DFT code, 3 runs (56 to 200 atoms): 39 to 310 s each on 16 vCPUs (AMD EPYC).", "HSE06 band edges of B, at listed points and over the zone, in our DFT code (12 atoms): 10 s on 16 vCPUs (AMD EPYC).", "HSE06 band edges of GeSb₂Te₄, at listed points and over the zone, in our DFT code (7 atoms): 35 s on 16 vCPUs (Intel Xeon).", "HSE06 band edges of GeSb₂Te₄ over the zone, without and with spin–orbit coupling, each started from r²SCAN, in our DFT code (7 atoms): 131 s on 16 vCPUs (Intel Xeon)."]}